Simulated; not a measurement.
{"series": "Pairs of a vacancy of Y with a defect on a site of O in bixbyite Y2O3, at the charge -2", "what_changes": "the partner", "about": "These values are gathered from the members' own records, and the series may have further members that aren't given here. A pair of members is compared in the methods that have both. The methods disagree on it if two put it in opposite orders, each by more than any stated margin, and it's otherwise too close to tell if one is within that margin. Signs are counted likewise. A percentage is null where the mean size is within the margin. Agreement between methods doesn't show that they're right.", "quantities": [{"quantity": "the relaxation volume with the Fermi level tied to the valence band's edge, in Å³", "methods_and_checks": ["Plane-wave PAW DFT, from supercells' stresses, with each method on its own lattice. Against measurements, and as a share of their mean size, HSE06 missed the volumes of 12 dopants in Si, Ge, GaAs and diamond by 20% on average, the pressure shifts of 16 levels in Si, Ge, GaAs and InP by 19%, and the traceless dipoles of 6 defects in Si and diamond by 26%, with every clear sign right. Most of those levels' shifts are largely the band's own. No other host was checked, and so no oxide or nitride."], "members": [{"member": "F on a site of O", "HSE06": 11.0, "DD-r²SCAN": 10.5, "r²SCAN": 10.2}, {"member": "a vacancy of O", "HSE06": 10.3, "DD-r²SCAN": 9.9, "r²SCAN": 9.6}], "agreement": {"margin": 0.7, "all methods": {"on_each_member's_sign": {"agree": 2, "disagree": 0}, "on_each_pair's_order": {"agree": 0, "disagree": 0, "too_close_to_tell": 1}}, "DD-r²SCAN against HSE06": {"on_each_member's_sign": {"agree": 2, "disagree": 0}, "on_each_pair's_order": {"agree": 0, "disagree": 0, "too_close_to_tell": 1}, "mean_difference": -0.45, "mean_absolute_difference_as_percent_of_the_mean_size": 4.2, "mean_absolute_difference_in_changes_between_members_as_percent_of_their_mean_size": null}, "r²SCAN against HSE06": {"on_each_member's_sign": {"agree": 2, "disagree": 0}, "on_each_pair's_order": {"agree": 0, "disagree": 0, "too_close_to_tell": 1}, "mean_difference": -0.75, "mean_absolute_difference_as_percent_of_the_mean_size": 7.0, "mean_absolute_difference_in_changes_between_members_as_percent_of_their_mean_size": null}}}]}